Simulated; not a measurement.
{"formula": "Mg3ZrIr4", "space_group": "P4/mmm", "property": "plasma frequency and Fermi velocity", "method": {"name": "r²SCAN", "program": "The DFT code and BoltzTraP2 26.3.1", "known_error": "In our tests on 28 metals, its plasma frequencies missed the measured ones by 13% in the median and were mostly too high, most of all in the magnets Fe and FeSn, at 1.7 and 2.6 times the measured."}, "notes": ["BoltzTraP2 interpolated the bands from 990 irreducible k-points. The sums over the Fermi surface are at 300 K, without spin–orbit coupling. The plasma frequency is Drude's, unscreened. All electrons are taken to have one mean free path λ, which isn't calculated. Correlations that make electrons heavier are left out."], "structure": {"cell": {"a": 4.441, "c": 6.274}, "sites": [["Mg", "1a", 0, 0, 0], ["Mg", "1b", 0, 0, 0.5], ["Mg", "1c", 0.5, 0.5, 0], ["Zr", "1d", 0.5, 0.5, 0.5], ["Ir", "4i", 0, 0.5, 0.2445]], "relaxed_in": "r²SCAN", "starting_structure": "a guess, made by putting other elements into another crystal's structure, and relaxing or resizing it with learned potentials"}, "values": {"plasma_frequency_eV": 6.19, "rms_fermi_velocity_1e5_m_per_s": 8.42, "resistivity_times_mean_free_path_1e-16_ohm_m2": 11.3, "lowest_plasma_frequency_eV": 6.08, "highest_plasma_frequency_eV": 6.38, "resistivity_times_mean_free_path_along_best_axis_1e-16_ohm_m2": 11.1, "resistivity_times_mean_free_path_along_worst_axis_1e-16_ohm_m2": 11.4}, "ground_state": {"method": "r²SCAN", "program": "dft", "energy_above_hull_meV_per_atom": 7, "magnetic_order": "none"}, "notes_on_the_results": {"notes": ["The plasma frequency is 6.08 eV in the ab plane and 6.38 along c, with a root mean square of 6.19. On their own k-mesh, these sums have 0.32 states per eV and atom at the Fermi level.", "The resistivity times λ is 11.4 × 10⁻¹⁶ Ω m² in the ab plane and 11.1 along c, with a harmonic mean of 11.3."]}, "run_times": {"this_property": ["r²SCAN single point with band energies, 2 runs (8 atoms, 392 k-points): 13 s (bands at 72 k-points) and 17 s (bands at 168 k-points) on 4 vCPUs (AMD EPYC).", "r²SCAN single point with band energies, 5 runs (8 atoms, 392 k-points): from 8 s (bands at 396 k-points) to 13 s (bands at 990 k-points) on 16 vCPUs (AMD EPYC), summing to 51 s.", "BoltzTraP2, band interpolation and Boltzmann transport, 4 runs (8 atoms, 6 bands): from 12 s (168 irreducible k-points) to 19 s (990 irreducible k-points) on 4 vCPUs (AMD EPYC), summing to 56 s.", "Together these used 19 vCPU-minutes."]}}